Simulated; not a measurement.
{"material": "Pmc2₁ InGaN₂(100) [wurtzite (11-20)] on I-42m Cu₂ZnGeSe₄(001)", "family": "junctions of semiconductors and insulators", "design": {"substrate": "Cu2ZnGeSe4", "film": "InGaN2", "fit": 1}, "method": "One abrupt interface between two stoichiometric slabs in vacuum, at 0 K, with the film strained to the substrate. Indices are on the axes of each space group's standard setting. Each crystal was relaxed beforehand in r²SCAN+rVV10 in VASP. The learned potential PET-MAD ranked its faces and endings, and with D3 chose the arrangement, and but for magnetic metals and some other magnets set the film's thinning and inner displacements and each slab's far face, which DFT holds as they are. r²SCAN+rVV10 in our DFT code (PAW, 480 eV, dipole correction) relaxed up to 6 Å on each side of the interface, and the same atoms of each slab alone, for up to three pairs of endings. The values are those of the pair with the highest work of separation less the cost of its two cuts, which is the potential's less what the bare slabs gain in DFT. Band edges are those of the unstrained bulk crystals in HSE06, plus any spin–orbit shift from r²SCAN in VASP, lined up by the atoms' potentials in each slab's middle, and followed to the interface along any field there.", "check_against_measurements": {"summary": "The valence offsets were compared with published measurements on 103 pairs, whatever face was measured, and the conduction offsets on 40, many of them derived from measured gaps. They were 0.91 and 0.93 eV off (root mean square). Half of the valence offsets were within 0.38 eV, but 19 missed by over 1 eV, and the worst by 3.9 eV. Sorted afterwards, those with a face that is said to be made neutral by a partly filled plane, or with a warning of a field, did no better than predicting no change, and those with a gap of over 6 eV were about 1.2 eV off. The work and the dipole are unchecked. About a fifth of the library was added after this comparison: most of its magnets, ordered alloys and semimetals, every crystal of over 24 atoms, and those with Pr, Nd or a noble gas.", "properties": {"valence offset": {"bar": "missed, with a mean error in a change of 0.92 eV, against a bar of 0.35 and 1.76 for predicting no change", "least_change_taken_as_resolved": "0.95 eV"}, "conduction offset": {"bar": "missed, with a mean error in a change of 0.70 eV, against a bar of 0.35 and 1.42 for predicting no change", "least_change_taken_as_resolved": "0.95 eV"}}}, "warnings": ["Under this face, InGaN₂'s ordered cell has planes with unlike shares of In and Ga, where a random alloy's are alike. So its bare levels and the values belong to this ordering and ending, and needn't be the alloy's.", "InGaN₂ is a small ordered cell, which stands for a crystal whose mixed atoms are usually disordered. Its gap and band edges may differ from a random one's by a few tenths of an eV.", "Nothing tests how far the two crystals would react in time, or whether this interface could be grown. Other faces, endings or oxygen contents can give very different values."], "caution": "Some of these results are doubtful; see the notes after them.", "substrate": {"formula": "Cu2ZnGeSe4", "space_group": "I-42m", "lattice_lengths_A": [5.562, 5.562, 11.136], "face": "(001)", "cells_in_the_ending": 1, "outer_planes_before_relaxing": "Cu, Se₂ at 1.3 Å, ZnGe at 2.8 Å (the cut goes through a plane of Cu₂, and leaves it partly filled, with Cu)", "on_the_relaxed_bare_face": "each element's outermost atom lies at a depth of 0.0 Å for Cu, 0.2 Å for Se, 1.6 Å for Zn and 1.7 Å for Ge", "hse06_gap_eV": 0.8, "r2scan_rvv10_gap_without_spin_orbit_coupling_eV": 0.11, "spin_orbit_coupling_included": true, "bare_ionisation_energy_eV": 5.18, "bare_electron_affinity_eV": 4.38}, "film": {"formula": "InGaN2", "space_group": "Pmc2_1", "lattice_lengths_A": [3.341, 5.848, 5.45], "face": "(100)", "cells_in_the_ending": 1, "outer_planes_before_relaxing": "In₂N₂, Ga₂N₂ at 1.7 Å", "on_the_relaxed_bare_face": "each element's outermost atom lies at a depth of 0.0 Å for N, 0.1 Å for In and 1.7 Å for Ga", "note": "The lattice lengths are the unstrained crystal's, and the bare levels the strained film's.", "hse06_gap_eV": 1.59, "r2scan_rvv10_gap_without_spin_orbit_coupling_eV": 0.82, "spin_orbit_coupling_included": true, "bare_ionisation_energy_eV": 5.49, "bare_electron_affinity_eV": 3.89}, "fit": "1 cell of InGaN₂(100) on 1 of Cu₂ZnGeSe₄(001), with [010] along [100], in 30.9 Å² and 88 atoms; the film is strained by +2.1% and −4.9% in the plane and +1.7% along its normal", "values": {"valence_offset_eV": -0.18, "conduction_offset_eV": 0.62, "work_of_separation_J_per_m2": 1.3, "shortest_distance_across_A": 1.91, "interface_dipole_eV": 0.14, "alignment": "straddling (type I), with the lower conduction edge in Cu₂ZnGeSe₄ and the higher valence edge in Cu₂ZnGeSe₄"}, "standard_errors": {}, "definitions": {"valence_offset_eV": "The film's valence edge less the substrate's.", "conduction_offset_eV": "The film's conduction edge less the substrate's.", "work_of_separation_J_per_m2": "The energy to part the interface into two relaxed slabs, with the film still strained.", "shortest_distance_across_A": "The shortest distance between an atom of the substrate and one of the film.", "interface_dipole_eV": "How far joining raises the film's levels against the substrate's, from where a common vacuum level puts them."}, "search": ["the learned potential PET-MAD, with D3's dispersion, relaxed 32 placings of 2 pairs of endings, and has a work of separation of 1.25 J/m² for this one", "Cu₂ZnGeSe₄ ends, before relaxing and in one cell of its face, in Cu, Se₂ at 1.3 Å, ZnGe at 2.8 Å (the cut goes through a plane of Cu₂, and leaves it partly filled, with Cu)", "InGaN₂ ends, before relaxing and in one cell of its face, in In₂N₂, Ga₂N₂ at 1.7 Å", "InGaN₂'s indices are on its ordered cell's axes, and its (100) is the (11-20) face of its parent wurtzite"], "other_endings": ["in the same DFT with InGaN₂ ending in Ga₂N₂, In₂N₂ at 1.7 Å, which ranks 0.24 J/m² behind: valence offset −0.88 eV, conduction offset −0.09 eV, dipole +0.64 eV and work of separation 1.06 J/m², with a bare ionisation energy of 6.70 eV for InGaN₂ and N–Cu nearest across (its joined cell's furthest atom, of Cu, moved 1.03 Å; less sure, for charge in r²SCAN's own bands)"], "bonding": "shortest distance across 1.91 Å (N–Cu, the film's atom first); contacts within 1.17 times their covalent radii and 0.7 Å of both atoms' shortest: N–Cu 3.2 per nm² at 1.91 Å, In–Se 6.5 per nm² at 2.81–2.83 Å", "structure": {"cell_A": [[5.562, 0.0, 0.0], [0.0, 5.562, 0.0], [0.0, 0.0, 57.6]], "symbols": "Cu Se Se Zn Ge Se Se Cu Cu Se Se Zn Ge Se Se Cu Cu Se Se Zn Ge Se Se Cu Cu Se Se Zn Ge Se Se Cu Ga Ga N N In In N N Ga Ga N N In In N N Ga Ga N N In In N N Ga Ga N N In In N N Ga Ga N N In In N N Ga Ga N N In In N N Ga Ga N N In In N N", "substrate_atoms": 32, "positions_from_the_learned_potential_A": [[2.78, 0.02, 6.59], [1.17, 4.06, 6.78], [4.4, 1.51, 6.78], [2.78, 2.78, 8.19], [5.56, 5.56, 8.25], [4.18, 4.2, 9.69], [1.37, 1.36, 9.69], [5.56, 2.78, 11.03], [2.78, 5.56, 11.03], [4.14, 1.42, 12.38], [1.42, 4.14, 12.38], [5.56, 5.56, 13.82], [2.78, 2.78, 13.82], [1.42, 1.42, 15.26], [4.14, 4.14, 15.26], [2.78, 5.56, 16.6], [5.56, 2.78, 16.6], [1.36, 4.2, 17.94], [4.2, 1.36, 17.94], [2.78, 2.78, 19.38], [5.56, 5.56, 19.38], [4.2, 4.2, 20.82], [1.36, 1.36, 20.82], [0.0, 2.78, 22.17], [2.76, 5.54, 22.17], [4.14, 1.41, 23.5], [1.44, 4.11, 23.54], [0.04, 0.01, 24.91], [2.83, 2.76, 24.99], [1.23, 1.58, 26.35], [4.0, 4.38, 26.37], [0.37, 3.59, 27.48], [0.57, 3.27, 50.69], [4.75, 0.49, 50.69], [0.73, 1.47, 51.01], [4.59, 4.25, 51.01], [1.71, 0.6, 49.32], [3.61, 3.38, 49.32], [1.59, 3.99, 49.21], [3.73, 1.21, 49.22], [0.77, 3.36, 47.52], [4.55, 0.59, 47.52], [0.73, 1.41, 47.57], [4.59, 4.19, 47.57], [1.68, 0.57, 45.86], [3.65, 3.36, 45.86], [1.6, 3.96, 45.86], [3.71, 1.19, 45.86], [0.79, 3.37, 44.16], [4.53, 0.6, 44.16], [0.72, 1.42, 44.16], [4.61, 4.21, 44.16], [1.68, 0.57, 42.46], [3.65, 3.36, 42.46], [1.6, 3.96, 42.46], [3.71, 1.19, 42.46], [0.79, 3.37, 40.76], [4.53, 0.6, 40.76], [0.72, 1.42, 40.76], [4.61, 4.21, 40.76], [1.68, 0.57, 39.06], [3.65, 3.36, 39.06], [1.6, 3.96, 39.06], [3.71, 1.19, 39.06], [0.79, 3.37, 37.36], [4.53, 0.6, 37.36], [0.72, 1.42, 37.36], [4.61, 4.21, 37.36], [1.68, 0.57, 35.67], [3.65, 3.36, 35.67], [1.6, 3.96, 35.67], [3.71, 1.19, 35.66], [0.79, 3.37, 33.97], [4.53, 0.6, 33.97], [0.72, 1.42, 33.97], [4.61, 4.21, 33.97], [1.68, 0.59, 32.26], [3.64, 3.36, 32.28], [1.59, 3.97, 32.28], [3.73, 1.19, 32.3], [0.76, 3.38, 30.6], [4.54, 0.61, 30.58], [0.73, 1.43, 30.53], [4.58, 4.21, 30.56], [1.78, 0.54, 28.88], [3.57, 3.26, 28.94], [1.55, 3.99, 28.92], [3.75, 1.19, 28.95]], "relaxed_positions_A": [[2.78, 0.02, 6.59], [1.17, 4.06, 6.78], [4.4, 1.51, 6.78], [2.78, 2.78, 8.19], [5.56, 5.56, 8.25], [4.18, 4.2, 9.69], [1.37, 1.36, 9.69], [5.56, 2.78, 11.03], [2.78, 5.56, 11.03], [4.14, 1.42, 12.38], [1.42, 4.14, 12.38], [5.56, 5.56, 13.82], [2.78, 2.78, 13.82], [1.42, 1.42, 15.26], [4.14, 4.14, 15.26], [2.78, 5.56, 16.6], [5.56, 2.78, 16.6], [1.36, 4.2, 17.94], [4.2, 1.36, 17.94], [2.78, 2.78, 19.38], [5.56, 5.56, 19.38], [4.2, 4.2, 20.82], [1.36, 1.36, 20.82], [0.0, 2.79, 22.17], [2.77, 5.55, 22.16], [4.15, 1.4, 23.48], [1.45, 4.11, 23.51], [0.06, 0.0, 24.9], [2.85, 2.77, 24.98], [1.23, 1.58, 26.33], [4.0, 4.39, 26.37], [0.37, 3.61, 27.49], [0.57, 3.27, 50.69], [4.75, 0.49, 50.7], [0.73, 1.46, 51.02], [4.58, 4.24, 51.02], [1.71, 0.59, 49.33], [3.6, 3.38, 49.33], [1.59, 3.98, 49.22], [3.73, 1.2, 49.23], [0.77, 3.36, 47.53], [4.54, 0.58, 47.53], [0.73, 1.41, 47.58], [4.59, 4.19, 47.58], [1.67, 0.57, 45.87], [3.64, 3.36, 45.87], [1.6, 3.96, 45.87], [3.71, 1.18, 45.86], [0.79, 3.36, 44.17], [4.53, 0.6, 44.17], [0.72, 1.42, 44.17], [4.61, 4.2, 44.17], [1.67, 0.57, 42.47], [3.64, 3.36, 42.47], [1.6, 3.96, 42.47], [3.71, 1.18, 42.47], [0.79, 3.36, 40.77], [4.53, 0.6, 40.77], [0.72, 1.42, 40.77], [4.61, 4.2, 40.77], [1.67, 0.57, 39.07], [3.64, 3.36, 39.07], [1.6, 3.96, 39.07], [3.71, 1.18, 39.07], [0.79, 3.36, 37.37], [4.53, 0.6, 37.37], [0.72, 1.42, 37.37], [4.61, 4.2, 37.37], [1.67, 0.57, 35.67], [3.64, 3.36, 35.68], [1.6, 3.96, 35.67], [3.71, 1.18, 35.67], [0.79, 3.36, 33.98], [4.53, 0.6, 33.98], [0.72, 1.42, 33.98], [4.61, 4.2, 33.98], [1.67, 0.58, 32.26], [3.64, 3.36, 32.29], [1.59, 3.97, 32.29], [3.72, 1.19, 32.3], [0.76, 3.38, 30.61], [4.53, 0.61, 30.59], [0.72, 1.43, 30.54], [4.57, 4.21, 30.57], [1.76, 0.54, 28.88], [3.57, 3.27, 28.94], [1.56, 3.99, 28.93], [3.74, 1.19, 28.95]], "largest_force_eV_per_A": 0.015}, "notes_on_the_results": {"known_limit": "Our DFT code often warns that a k-mesh, which is shifted off Γ, lacks the crystal's symmetry. For 107 bulk crystals with that warning, the HSE06 gaps were within 0.1 eV of VASP's. Its effect on the slabs is untested. ", "warnings": ["Cu₂ZnGeSe₄'s bare levels, and so the dipole, are those of its partly filled plane, and may be far from a real surface's. So may the line-up, where the crystals hardly bond."]}, "run_times": ["structure search with the learned potential PET-MAD and D3 (88 atoms): 169 s on 16 vCPUs (AMD EPYC).", "r²SCAN+rVV10 potentials and edges of a bulk crystal in our DFT code, 2 runs (8 atoms): 4 to 9 s each on 16 vCPUs (AMD EPYC, Intel Xeon).", "HSE06 band edges of a bulk crystal in our DFT code, 2 runs (8 atoms): 12 to 22 s each on 16 vCPUs (AMD EPYC).", "r²SCAN+rVV10 relaxation of a slab in our DFT code, 5 runs (32 to 88 atoms): 45 to 457 s each on 16 vCPUs (AMD EPYC, Intel Xeon).", "r²SCAN+rVV10 single point of a slab in our DFT code, 5 runs (32 to 88 atoms): 18 to 166 s each on 16 vCPUs (AMD EPYC, Intel Xeon)."]}